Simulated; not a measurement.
{"formula": "Ag2ZnGeSe4", "space_group": "I-4", "property": "band gap", "method": {"name": "HSE06, without phonons or spin–orbit coupling, but for the values that name the coupling", "program": "dft", "known_error": "In our tests on 80 compounds of Cu or Ag, HSE06 missed the measured gap by 0.35 eV on average, and was usually too narrow."}, "structure": {"cell": {"a": 6.007, "c": 11.011}, "sites": [["Ag", "2a", 0, 0, 0], ["Ag", "2c", 0, 0.5, 0.25], ["Zn", "2b", 0, 0, 0.5], ["Ge", "2d", 0, 0.5, 0.75], ["Se", "8g", 0.2171, 0.2576, 0.6261]], "relaxed_in": "r²SCAN", "starting_structure": "a guess, made by putting other elements into another crystal's structure, and relaxing or resizing it with learned potentials"}, "values": {"band_gap_eV": 1.26, "gap_type": "direct", "valence_top_at": "Γ", "conduction_bottom_at": "Γ", "least_direct_gap_eV": 1.26, "band_gap_with_spin_orbit_eV": 1.22}, "ground_state": {"method": "r²SCAN", "program": "dft", "energy_above_hull_meV_per_atom": 0, "band_gap_eV": 0.68, "magnetic_order": "none"}, "notes_on_the_results": {"notes": ["The gap with spin–orbit coupling is HSE06's, less the 0.04 eV that the coupling takes from the gap in r²SCAN on this structure."]}, "run_times": {"this_property": ["HSE06 single point with band energies (8 atoms, 75 k-points, bands at 2 k-points): 48 s on 16 vCPUs (AMD EPYC).", "r²SCAN+SOC single point with band energies (8 atoms, 75 k-points, with a search for the band edges): 72 s on 16 vCPUs (AMD EPYC).", "Together these used 32 vCPU-minutes.", "Of these, the runs added for a study of the band edges with spin–orbit coupling used 19 vCPU-minutes."]}}